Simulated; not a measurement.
{"material": "F-43m GaSb(111)A on R-3m Bi₂GeTe₄(0001)", "family": "junctions of semiconductors and insulators", "design": {"substrate": "Bi2GeTe4", "film": "GaSb", "fit": 1}, "method": "One abrupt interface between two stoichiometric slabs in vacuum, at 0 K, with the film strained to the substrate. Indices are on the axes of each space group's standard setting. Each crystal was relaxed beforehand in r²SCAN+rVV10 in VASP. The learned potential PET-MAD ranked its faces and endings, and with D3 chose the arrangement, and but for magnetic metals and some other magnets set the film's thinning and inner displacements and each slab's far face, which DFT holds as they are. r²SCAN+rVV10 in our DFT code (PAW, 480 eV, dipole correction) relaxed up to 6 Å on each side of the interface, and the same atoms of each slab alone, for up to three pairs of endings. The values are those of the pair with the highest work of separation less the cost of its two cuts, which is the potential's less what the bare slabs gain in DFT. Band edges are those of the unstrained bulk crystals in HSE06, plus any spin–orbit shift, lined up by the atoms' potentials in each slab's middle, and followed to the interface along any field there. The spin–orbit shifts of Bi₂GeTe₄ are HSE06's own, on that build. They're how far the whole zone's edges move, against the mean potential, when the coupling is turned on. The spin–orbit shifts of GaSb are from r²SCAN in VASP.", "check_against_measurements": {"summary": "The valence offsets were compared with published measurements on 103 pairs, whatever face was measured, and the conduction offsets on 40, many of them derived from measured gaps. They were 0.91 and 0.93 eV off (root mean square). Half of the valence offsets were within 0.38 eV, but 19 missed by over 1 eV, and the worst by 3.9 eV. Sorted afterwards, those with a face that is said to be made neutral by a partly filled plane, or with a warning of a field, did no better than predicting no change, and those with a gap of over 6 eV were about 1.2 eV off. The work and the dipole are unchecked. About a fifth of the library was added after this comparison: most of its magnets, ordered alloys and semimetals, every crystal of over 24 atoms, and those with Pr, Nd or a noble gas.", "properties": {"valence offset": {"bar": "missed, with a mean error in a change of 0.92 eV, against a bar of 0.35 and 1.76 for predicting no change", "least_change_taken_as_resolved": "0.95 eV"}, "conduction offset": {"bar": "missed, with a mean error in a change of 0.70 eV, against a bar of 0.35 and 1.42 for predicting no change", "least_change_taken_as_resolved": "0.95 eV"}}}, "known_limit": "Our DFT code often warns that a k-mesh, which is shifted off Γ, lacks the crystal's symmetry. For 107 bulk crystals with that warning, the HSE06 gaps were within 0.1 eV of VASP's. Its effect on the slabs is untested.", "warnings": ["Nothing tests how far the two crystals would react in time, or whether this interface could be grown. Other faces, endings or oxygen contents can give very different values."], "caution": "Some of these results are doubtful; see the notes after them.", "substrate": {"formula": "Bi2GeTe4", "space_group": "R-3m", "lattice_lengths_A": [4.333, 4.333, 42.277], "face": "(0001)", "cells_in_the_ending": 1, "outer_planes_before_relaxing": "Te, Bi at 1.7 Å", "on_the_relaxed_bare_face": "each element's outermost atom lies at a depth of 0.0 Å for Te, 1.7 Å for Bi and 5.5 Å for Ge", "hse06_gap_eV": 0.11, "r2scan_rvv10_gap_without_spin_orbit_coupling_eV": 0.88, "spin_orbit_coupling_included": true, "bare_ionisation_energy_eV": 5.15, "bare_electron_affinity_eV": 5.04}, "film": {"formula": "GaSb", "space_group": "F-43m", "lattice_lengths_A": [6.11, 6.11, 6.11], "face": "(111)A", "cells_in_the_ending": 4, "outer_planes_before_relaxing": "Ga₃, Sb₄ at 0.9 Å", "on_the_relaxed_bare_face": "each element's outermost atom lies at a depth of 0.0 Å for Ga and 0.0 Å for Sb", "note": "The lattice lengths are the unstrained crystal's, and the bare levels the strained film's.", "hse06_gap_eV": 0.61, "r2scan_rvv10_gap_without_spin_orbit_coupling_eV": 0.49, "spin_orbit_coupling_included": true, "bare_ionisation_energy_eV": 4.18, "bare_electron_affinity_eV": 3.57}, "fit": "4 cells of GaSb(111)A on 4 of Bi₂GeTe₄(0001), with [1-10] along [1-210], in 65.0 Å² and 112 atoms; the film is strained by +0.3% and +0.3% in the plane and −0.1% along its normal", "values": {"valence_offset_eV": null, "conduction_offset_eV": null, "work_of_separation_J_per_m2": 0.43, "shortest_distance_across_A": 2.92, "interface_dipole_eV": null, "alignment": null}, "standard_errors": {"valence_offset_eV": null, "conduction_offset_eV": null, "interface_dipole_eV": null}, "definitions": {"valence_offset_eV": "The film's valence edge less the substrate's.", "conduction_offset_eV": "The film's conduction edge less the substrate's.", "work_of_separation_J_per_m2": "The energy to part the interface into two relaxed slabs, with the film still strained.", "shortest_distance_across_A": "The shortest distance between an atom of the substrate and one of the film.", "interface_dipole_eV": "How far joining raises the film's levels against the substrate's, from where a common vacuum level puts them.", "standard_errors": "Rough allowances for tied endings, a field in a slab, charge in r²SCAN's bands or a semimetal's gap on the k-mesh. They aren't statistical, and leave out the method's own error."}, "search": ["the learned potential PET-MAD, with D3's dispersion, relaxed 32 placings of 2 pairs of endings, and has a work of separation of 0.55 J/m² for this one", "Bi₂GeTe₄ ends, before relaxing and in one cell of its face, in Te, Bi at 1.7 Å", "GaSb(111)A is made neutral by a partly filled outer plane, and ends, before relaxing and in 4 cells of its face, in Ga₃, Sb₄ at 0.9 Å"], "other_endings": null, "bonding": "shortest distance across 2.92 Å (Ga–Te, the film's atom first); contacts within 1.17 times their covalent radii and 0.7 Å of both atoms' shortest: Ga–Te 4.6 per nm² at 2.92–2.95 Å", "structure": {"cell_A": [[8.665, 0.0, 0.0], [-4.333, 7.504, 0.0], [0.0, 0.0, 64.0]], "symbols": "Te Bi Te Ge Te Bi Te Te Bi Te Ge Te Bi Te Te Bi Te Ge Te Bi Te Te Bi Te Ge Te Bi Te Te Bi Te Ge Te Bi Te Te Bi Te Ge Te Bi Te Te Bi Te Ge Te Bi Te Te Bi Te Ge Te Bi Te Ga Sb Sb Sb Sb Ga Ga Ga Ga Sb Sb Sb Sb Ga Ga Ga Ga Sb Sb Sb Sb Ga Ga Ga Ga Sb Sb Sb Sb Ga Ga Ga Ga Sb Sb Sb Sb Ga Ga Ga Ga Sb Sb Sb Sb Ga Ga Ga Ga Sb Sb Sb Sb Ga Ga Ga", "substrate_atoms": 56, "positions_from_the_learned_potential_A": [[2.17, 1.25, 6.61], [-2.16, 3.75, 8.35], [0.0, 2.5, 10.46], [2.17, 1.25, 12.09], [-2.17, 3.75, 13.74], [0.0, 2.5, 15.83], [2.17, 1.25, 17.58], [2.17, 3.75, 20.7], [-0.0, 2.5, 22.45], [2.17, 1.25, 24.54], [0.0, 0.0, 26.19], [-0.0, 2.5, 27.88], [2.23, 1.21, 29.92], [-0.0, 0.01, 31.65], [0.0, 5.0, 6.61], [0.01, 0.0, 8.35], [-2.16, 6.26, 10.46], [-0.0, 5.0, 12.09], [-4.33, 7.5, 13.74], [-2.17, 6.25, 15.83], [0.0, 5.0, 17.58], [-0.0, 7.5, 20.7], [-2.17, 6.25, 22.45], [-0.0, 5.0, 24.54], [-2.17, 3.75, 26.19], [-2.17, 6.25, 27.87], [-0.01, 5.08, 29.92], [-2.16, 3.75, 31.65], [6.5, 1.25, 6.61], [2.17, 3.75, 8.35], [4.33, 2.5, 10.46], [6.5, 1.25, 12.09], [2.17, 3.75, 13.74], [4.33, 2.5, 15.83], [6.5, 1.25, 17.58], [6.5, 3.75, 20.7], [4.33, 2.5, 22.45], [6.5, 1.25, 24.54], [4.33, -0.0, 26.19], [4.33, 2.51, 27.86], [6.42, 1.21, 29.92], [4.33, 0.0, 31.78], [4.34, 5.0, 6.61], [4.34, 0.0, 8.35], [2.17, 6.26, 10.46], [4.33, 5.0, 12.09], [-0.0, 7.5, 13.74], [2.17, 6.25, 15.83], [4.33, 5.0, 17.58], [4.33, 7.5, 20.7], [2.17, 6.25, 22.45], [4.33, 5.0, 24.54], [2.17, 3.75, 26.19], [2.17, 6.25, 27.87], [4.33, 5.0, 29.91], [2.15, 3.75, 31.65], [4.36, 4.99, 57.39], [4.36, 2.6, 56.02], [0.03, 2.5, 56.29], [-2.23, 6.19, 56.03], [2.29, 6.19, 56.02], [0.03, 7.5, 55.46], [0.03, 0.14, 55.11], [-2.01, 3.68, 55.11], [2.08, 3.68, 55.11], [0.02, 7.5, 52.64], [0.02, 0.01, 52.47], [-2.14, 3.75, 52.47], [2.19, 3.75, 52.47], [0.02, 5.0, 51.64], [4.36, 5.0, 51.64], [6.52, 1.25, 51.64], [2.19, 1.25, 51.64], [0.02, 5.0, 48.99], [4.36, 5.0, 48.99], [6.52, 1.25, 48.99], [2.19, 1.25, 48.99], [0.02, 2.5, 48.12], [4.36, 2.5, 48.12], [2.19, 6.25, 48.12], [-2.14, 6.25, 48.12], [0.02, 2.5, 45.47], [4.36, 2.5, 45.47], [2.19, 6.25, 45.47], [-2.14, 6.25, 45.47], [0.02, 0.0, 44.59], [4.36, 0.0, 44.59], [2.19, 3.75, 44.59], [-2.14, 3.75, 44.59], [0.02, 0.0, 41.94], [4.36, 0.0, 41.94], [2.19, 3.75, 41.94], [-2.14, 3.75, 41.94], [4.36, 5.0, 41.07], [0.02, 5.0, 41.07], [2.19, 1.25, 41.07], [6.52, 1.25, 41.07], [4.35, 5.01, 38.41], [0.01, 5.02, 38.44], [2.19, 1.25, 38.44], [6.5, 1.25, 38.44], [4.35, 2.5, 37.5], [0.02, 2.5, 37.6], [-2.15, 6.26, 37.5], [2.18, 6.26, 37.5], [4.33, 2.2, 34.87], [0.01, 2.5, 34.95], [-1.9, 6.41, 34.87], [1.9, 6.41, 34.87], [4.34, 7.35, 34.48], [6.37, 3.83, 34.49], [2.31, 3.84, 34.48]], "relaxed_positions_A": [[2.17, 1.25, 6.61], [-2.16, 3.75, 8.35], [0.0, 2.5, 10.46], [2.17, 1.25, 12.09], [-2.17, 3.75, 13.74], [0.0, 2.5, 15.83], [2.17, 1.25, 17.58], [2.17, 3.75, 20.7], [0.0, 2.5, 22.45], [2.17, 1.25, 24.54], [0.0, 0.0, 26.19], [0.01, 2.5, 27.82], [2.2, 1.23, 29.9], [0.01, -0.0, 31.64], [0.0, 5.0, 6.61], [0.01, 0.0, 8.35], [-2.16, 6.26, 10.46], [0.0, 5.0, 12.09], [-4.33, 7.5, 13.74], [-2.17, 6.25, 15.83], [0.0, 5.0, 17.58], [0.0, 7.5, 20.7], [-2.17, 6.25, 22.45], [0.0, 5.0, 24.54], [-2.17, 3.75, 26.19], [-2.16, 6.25, 27.84], [-0.0, 5.06, 29.91], [-2.15, 3.74, 31.65], [6.5, 1.25, 6.61], [2.17, 3.75, 8.35], [4.33, 2.5, 10.46], [6.5, 1.25, 12.09], [2.17, 3.75, 13.74], [4.33, 2.5, 15.83], [6.5, 1.25, 17.58], [6.5, 3.75, 20.7], [4.33, 2.5, 22.45], [6.5, 1.25, 24.54], [4.33, 0.0, 26.19], [4.34, 2.5, 27.84], [6.45, 1.22, 29.91], [4.33, 0.0, 31.73], [4.34, 5.0, 6.61], [4.34, 0.0, 8.35], [2.17, 6.26, 10.46], [4.33, 5.0, 12.09], [0.0, 7.5, 13.74], [2.17, 6.25, 15.83], [4.33, 5.0, 17.58], [4.33, 7.5, 20.7], [2.17, 6.25, 22.45], [4.33, 5.0, 24.54], [2.17, 3.75, 26.19], [2.18, 6.25, 27.85], [4.33, 5.01, 29.9], [2.17, 3.75, 31.64], [4.36, 4.98, 57.38], [4.37, 2.59, 56.01], [0.04, 2.49, 56.28], [-2.23, 6.18, 56.01], [2.3, 6.18, 56.01], [0.03, 7.49, 55.44], [0.04, 0.13, 55.1], [-2.0, 3.67, 55.1], [2.08, 3.67, 55.1], [0.03, 7.49, 52.63], [0.03, -0.0, 52.46], [-2.13, 3.74, 52.46], [2.19, 3.74, 52.46], [0.03, 4.99, 51.63], [4.36, 4.99, 51.63], [6.53, 1.24, 51.63], [2.2, 1.24, 51.63], [0.03, 4.99, 48.98], [4.36, 4.99, 48.98], [6.53, 1.24, 48.98], [2.2, 1.24, 48.98], [0.03, 2.49, 48.1], [4.36, 2.49, 48.1], [2.2, 6.24, 48.1], [-2.14, 6.24, 48.1], [0.03, 2.49, 45.46], [4.36, 2.49, 45.46], [2.2, 6.24, 45.46], [-2.14, 6.24, 45.46], [0.03, -0.01, 44.58], [4.36, -0.01, 44.58], [2.2, 3.74, 44.58], [-2.14, 3.74, 44.58], [0.03, -0.01, 41.93], [4.36, -0.01, 41.93], [2.2, 3.74, 41.93], [-2.14, 3.74, 41.93], [4.36, 4.99, 41.05], [0.03, 4.99, 41.05], [2.2, 1.24, 41.05], [6.53, 1.24, 41.05], [4.34, 5.01, 38.38], [0.02, 5.01, 38.42], [2.2, 1.24, 38.42], [6.51, 1.25, 38.42], [4.36, 2.5, 37.49], [0.02, 2.49, 37.59], [-2.15, 6.25, 37.49], [2.17, 6.26, 37.48], [4.38, 2.18, 34.83], [0.06, 2.47, 34.92], [-1.87, 6.38, 34.83], [1.84, 6.45, 34.82], [4.34, 7.3, 34.59], [6.42, 3.8, 34.57], [2.35, 3.86, 34.59]], "largest_force_eV_per_A": 0.03}, "notes_on_the_results": {"warnings": ["Spin–orbit coupling may close or invert Bi₂GeTe₄'s gap, so its edges may be out by a few tenths of an eV.", "Alone, the slab of GaSb carries a field, by which its bare levels were moved 0.13 eV.", "GaSb's bare levels, and so the dipole, are those of its partly filled plane, and may be far from a real surface's. So may the line-up, where the crystals hardly bond.", "The comparison with measurements had no search of the whole zone, and took every spin–orbit shift from r²SCAN, so it doesn't test how the edges of Bi₂GeTe₄ are found here."], "why_null": "Values of valence_offset_eV, conduction_offset_eV, interface_dipole_eV, alignment and other_endings that aren't known to be sound are left out."}, "run_times": ["structure search with the learned potential PET-MAD and D3 (112 atoms): 244 s on 16 vCPUs (Intel Xeon).", "r²SCAN+rVV10 potentials and edges of a bulk crystal in our DFT code, 2 runs (2 to 7 atoms): 4 to 7 s each on 16 vCPUs (AMD EPYC).", "HSE06 band edges of a bulk crystal in our DFT code, 2 runs (2 to 7 atoms): 8 to 14 s each on 16 vCPUs (AMD EPYC).", "r²SCAN+rVV10 relaxation of a slab in our DFT code, 5 runs (56 to 112 atoms): 37 to 386 s each on 16 vCPUs (AMD EPYC, Intel Xeon).", "r²SCAN+rVV10 single point of a slab in our DFT code, 5 runs (56 to 112 atoms): 56 to 419 s each on 16 vCPUs (AMD EPYC, Intel Xeon).", "HSE06 band edges of Bi₂GeTe₄, at listed points and over the zone, in our DFT code (7 atoms): 21 s on 16 vCPUs (Intel Xeon).", "HSE06 band edges of Bi₂GeTe₄ over the zone, without and with spin–orbit coupling, each started from r²SCAN, in our DFT code (7 atoms): 93 s on 16 vCPUs (Intel Xeon).", "HSE06 band edges of GaSb, at listed points and over the zone, in our DFT code (2 atoms): 11 s on 16 vCPUs (AMD EPYC)."]}